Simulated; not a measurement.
{"formula": "Mg4GaGe3", "space_group": "Pmm2", "property": "Bader charges", "method": {"name": "r²SCAN, with Bader's analysis of the density", "program": "our DFT code", "known_error": "In our tests on over 100 crystals, our DFT code's and VASP's mean charges of an element differed by 0.01 e in the median, and by about 0.3 e at most, in perchlorates, where our DFT code's match a calculation with all the electrons."}, "notes": ["Sites are numbered by element in the order of the structure's list, and are given only where an element's atoms differ by 0.05 e or more.", "A Bader charge is not an oxidation state: in a salt it's usually smaller, and in an alloy it also counts how the atoms share the space.", "Our own script averages the atoms' charges, and gives any maximum of the density on a bond between two like atoms of a non-metal or metalloid to those atoms.", "Electrons between the atoms, as in an electride, count as an atom's unless the density has a maximum there."], "values": {"mean_charges_e": {"Mg": 1.58, "Ga": -1.37, "Ge": -1.65}, "charges_of_unlike_sites_e": {"Ge1": -1.54, "Ge2": -1.87, "Ge3": -1.53}, "mean_basin_volumes_Å3": {"Mg": 6.9, "Ga": 30.9, "Ge": 33.0}}, "structure": {"cell": {"a": 3.895, "b": 4.133, "c": 9.791}, "sites": [["Mg", "1a", 0, 0, 0], ["Mg", "1b", 0, 0.5, 0.5063], ["Mg", "1c", 0.5, 0, 0.2789], ["Mg", "1d", 0.5, 0.5, 0.7729], ["Ga", "1a", 0, 0, 0.7229], ["Ge", "1b", 0, 0.5, 0.2265], ["Ge", "1c", 0.5, 0, 0.5561], ["Ge", "1d", 0.5, 0.5, 0.0544]], "relaxed_in": "r²SCAN", "starting_structure": "a guess, made by putting other elements into a structure that a learned potential had relaxed, and scaling its cell"}, "ground_state": {"method": "r²SCAN", "program": "our DFT code", "energy_above_hull_meV_per_atom": 122, "magnetic_order": "none"}, "run_times": {"this_property": ["Our DFT code, r²SCAN single point with Bader charges (8 atoms, 560 k-points): 36 s on 4 vCPUs (AMD EPYC)."]}}